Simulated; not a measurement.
{"property": "local vibrational modes of a defect", "host": "β-Si₃N₄", "formula": "Si3N4", "defect": "Al on a site of Si paired with an interstitial H", "symbol": "Al_Si–H_i", "charge": "0", "space_group_of_the_host": "P6_3/m", "series": ["Local modes of an interstitial H paired with another defect, in β-Si₃N₄", "Local modes of Al_Si–H_i in β-Si₃N₄, by charge", "Local modes of Al_Si–H_i(0) across hosts"], "method": "Every value is calculated by DFT, and not measured, in the plane-wave PAW program VASP 6.6.1, and is in the meta-GGA r²SCAN unless it's under another method's name. The cell has 84 sites, on the lattice of r²SCAN in our DFT code, with one mean-value k-point, a cutoff of 500 eV and the PAW files Al, H_GW, N_GW_new and Si. Each run began with a rough one in PBEsol. The form and spin that it starts from were the lowest at this charge in HSE06, in a search of many sites, shapes and spins in our DFT code, on an earlier build, in which this charge is stable for some Fermi levels. That leaves out states whose carrier spreads into the host's bands. Such a search misses a lower form in about 4% of cases. r²SCAN relaxed that start, and moved the light atom (H#1) by ±0.02 Å along three axes. The other force constants began as the perfect supercell's in r²SCAN, with guessed springs for new bonds. Those that a local mode needs were then calculated, by further moves along it, until at least 95% of it lay along calculated moves. That analysis is by our own code. To compare methods, the screened hybrid HSE06 and the GGAs PBEsol and RPBE were each set to relax the defect in that cell, and to move it there along the highest of those modes, up to three (only the highest of a degenerate set), allowing for a small change in their shape. All keep that one lattice. Each method's own would change its values. A stretch's anharmonic levels solve Schrödinger's equation on r²SCAN's curve along that mode alone. That leaves out its coupling to bends, rotation and the neighbours' own motion, which matters most for H between two atoms or in a strong hydrogen bond. There is no dispersion term, spin–orbit coupling, temperature or zero-point expansion of the lattice.", "lab_check": "For modes of H, r²SCAN passed a check against 43 measured lines, mostly stretches, in Si, Ge, III–V and II–VI compounds and oxides. Taking the anharmonic fundamental where one is given, it was 3.3% off on average and 12% at worst, and its changes between defects in one host were 15% off, with the right sign in all 61 that were over 3%. Ten of those stretches have only a harmonic value, which was 5% too high on average. With the same anharmonic shifts, HSE06 was about 4% off (mostly too high), PBEsol 6% (mostly too low) and RPBE 3%. Over both H and heavier atoms, 45 isotope shifts were 4.6% off. Most of the measured lines were read in abstracts, reviews and tables, and no mode in a gap of the host's bands was among them.", "known_error": "In 95 defects in oxides, nitrides and other crystals with wide gaps, a cell of about twice this size changed local modes by 0.5% on average and 2.6% at most, but for one that relaxed otherwise. A 2×2×2 k-mesh changed those of about 120 defects by 0.2% on average and 3% at most. Harder PAW files at 950 eV changed 115 defects' modes by 0.5% on average and 7% at most. Moving every atom changed three defects' by at most 0.2%. A mode near a band's edge can count as local in one cell and not in another, and one can be missed if it's weakly localised, above all in a gap, or if it lies mostly on a displaced neighbour. Under 1,000 cm⁻¹ HSE06's values, which come from its forces, are now and then rough. ", "definitions": "A local mode here lies outside the perfect crystal's phonon bands (over 1% above their top, or in a gap and 2.5% clear of them), and has at least 30% of its kinetic energy on the light atoms and their neighbours. The defect's other atoms may have modes of their own, which are given apart, and only where they were calculated and lie over 2% above the bands. The point group is that of the atoms within about 3 Å of the defect, to 0.05 Å. Modes that it makes degenerate are given as one, at their mean, since the cell's shape and its k-points can split them, and can lower the point group too. Wavenumbers are harmonic unless they're called anharmonic, and are for each element's commonest isotope. Whether a mode shows in infrared absorption or Raman scattering isn't calculated. A light atom's force constants and own wavenumbers are with every other atom held, along its three principal axes, and aren't lines of a spectrum. Its quartiles are those of the wavenumbers among which its kinetic energy along that axis is shared once all atoms move. Inside the host's bands these are rough, since they rest mostly on the perfect crystal's force constants, and are no sharp lines. A small v is a vacancy.", "structure_in_r²SCAN": {"shape": "One Al lies on a 4-fold site of Si, with 4 N at 1.80 to 1.92 Å and 1 H at 2.20 Å. One H lies between the sites, with 1 N at 1.06 Å. Those two atoms are 2.20 Å apart.", "point_group": "C1", "atoms_Å": {"H#1": "0.000 0.000 0.000", "N#2": "0.058 -0.044 1.057", "Al#3": "-1.464 1.119 1.208", "N#4": "-0.018 0.019 -1.677", "Si#5": "-0.207 -1.801 1.195", "Si#6": "1.665 0.713 1.193"}, "largest_force_left_eV/Å": 0.003}, "electrons_in_r²SCAN": {"net_spin_μB": 0, "least_gap_within_one_spin_at_the_k_point_eV": 5.52, "energies_of_other_net_spins_above_it_unrelaxed_eV": {"2 μB": 5.54}}, "top_of_the_host's_phonon_bands_in_r²SCAN": "1121 cm⁻¹, from the force constants of a perfect cell of 168 sites. Those lack the long-range field of the longest longitudinal optical waves, which may lie higher, or in a gap. Without that field a gap among the optical bands can also close, and a mode in it then isn't listed.", "local_modes": [{"r²SCAN_wavenumber_cm⁻¹": 2702, "degeneracy": 1, "lies": "141% above the host's phonon bands", "motion": "It mainly stretches N#2–H#1.", "shares_of_its_kinetic_energy": {"H#1": 0.93, "N#2": 0.06}, "moves_for_a_longest_of_1": {"H#1": "-0.07 0.05 -1.00", "N#2": "0.00 0.00 0.07"}, "changes_of_bonds_with_those_moves": {"H#1–N#2": 1.07}, "direction_of_H#1's_move": "5° from the c axis", "isotopes_in_r²SCAN": [{"change": "D in place of H at H#1", "wavenumber_cm⁻¹": 1978, "shift_cm⁻¹": -724.3, "ratio_of_H's_to_D's": 1.366}, {"change": "¹⁵N in place of ¹⁴N at N#2", "wavenumber_cm⁻¹": 2696, "shift_cm⁻¹": -5.8}], "anharmonic_in_r²SCAN": {"fundamental_cm⁻¹": "not given, as the stretch pulls on the neighbours too hard for one coordinate to describe it, which makes its harmonic value rough too", "change_in_N#2–H#1_in_Å_and_energy_in_eV": ["-0.293 2.566", "-0.146 0.411", "0.000 0.000", "0.146 0.177", "0.293 0.457", "0.439 0.662", "0.585 0.813", "0.732 1.127"]}, "by_method_cm⁻¹": {"r²SCAN": 2702, "HSE06": 2778, "PBEsol": 2458, "RPBE": 2620}, "methods'_range_as_%_of_their_mean": 12.1}, {"r²SCAN_wavenumber_cm⁻¹": 1388, "degeneracy": 1, "lies": "24% above the host's phonon bands", "motion": "H#1 moves across its bond to N#2: a bend, or wag.", "shares_of_its_kinetic_energy": {"H#1": 0.92, "N#2": 0.06}, "moves_for_a_longest_of_1": {"H#1": "0.64 0.77 -0.01", "N#2": "-0.04 -0.05 0.00"}, "direction_of_H#1's_move": "90° from the c axis", "isotopes_in_r²SCAN": [{"change": "D in place of H at H#1", "no_value": "It then mixes with other modes, or no longer counts as local."}, {"change": "¹⁵N in place of ¹⁴N at N#2", "wavenumber_cm⁻¹": 1385, "shift_cm⁻¹": -2.5}], "by_method_cm⁻¹": {"r²SCAN": 1388, "HSE06": 1387, "PBEsol": 1345, "RPBE": 1342}, "methods'_range_as_%_of_their_mean": 3.4}, {"r²SCAN_wavenumber_cm⁻¹": 1239, "degeneracy": 1, "lies": "11% above the host's phonon bands", "motion": "H#1 moves across its bond to N#2: a bend, or wag.", "shares_of_its_kinetic_energy": {"H#1": 0.9, "N#2": 0.04}, "moves_for_a_longest_of_1": {"H#1": "0.77 -0.64 -0.07", "N#2": "-0.04 0.04 0.01"}, "direction_of_H#1's_move": "86° from the c axis", "isotopes_in_r²SCAN": [{"change": "D in place of H at H#1", "no_value": "It then mixes with other modes, or no longer counts as local."}, {"change": "¹⁵N in place of ¹⁴N at N#2", "wavenumber_cm⁻¹": 1238, "shift_cm⁻¹": -1.8}], "by_method_cm⁻¹": {"r²SCAN": 1239, "HSE06": 1243, "PBEsol": 1210, "RPBE": 1203}, "methods'_range_as_%_of_their_mean": 3.2}, {"r²SCAN_wavenumber_cm⁻¹": 819, "degeneracy": 1, "lies": "in the gap between the host's phonon bands, from 735 to 854 cm⁻¹", "motion": "It's mostly a motion of other atoms, with under a tenth of its kinetic energy on H#1.", "shares_of_its_kinetic_energy": {"N#2": 0.63, "Si#5": 0.09, "Si#6": 0.09, "H#1": 0.03}, "moves_for_a_longest_of_1": {"H#1": "0.49 0.71 -0.01", "N#2": "0.61 0.80 -0.01", "Al#3": "-0.05 -0.07 0.00", "N#4": "-0.10 0.00 0.00", "Si#5": "-0.09 -0.25 0.00", "Si#6": "-0.21 -0.16 0.00"}, "isotopes_in_r²SCAN": [{"change": "D in place of H at H#1", "wavenumber_cm⁻¹": 796, "shift_cm⁻¹": -23.5, "ratio_of_H's_to_D's": 1.03}, {"change": "¹⁵N in place of ¹⁴N at N#2", "wavenumber_cm⁻¹": 801, "shift_cm⁻¹": -17.9}]}, {"r²SCAN_wavenumber_cm⁻¹": 763, "degeneracy": 1, "lies": "in the gap between the host's phonon bands, from 735 to 854 cm⁻¹, but so near them that the longest longitudinal optical waves, which the cell lacks, may reach it", "motion": "It's mostly a motion of other atoms, with under a tenth of its kinetic energy on H#1.", "shares_of_its_kinetic_energy": {"N#2": 0.58, "Si#5": 0.1, "Si#6": 0.09, "Al#3": 0.03}, "moves_for_a_longest_of_1": {"H#1": "0.50 -0.41 0.14", "N#2": "0.79 -0.59 0.15", "Al#3": "-0.13 0.09 0.03", "N#4": "-0.05 0.00 -0.07", "Si#5": "-0.15 0.25 -0.06", "Si#6": "-0.27 0.04 -0.05"}, "isotopes_in_r²SCAN": [{"change": "¹⁵N in place of ¹⁴N at N#2", "no_value": "It then mixes with other modes, or no longer counts as local."}]}], "light_atoms_in_r²SCAN": [{"atom": "H#1", "neighbours_Å": {"N#2": 1.06}, "nearest_N_O_or_F_that_it_faces": "N#4, at 1.68 Å from it and 2.74 Å from N#2, with an angle of 177° at the H", "principal_axes": [{"axis": "0.07 -0.05 1.00", "force_constant_eV/Å²": 25.3, "own_wavenumber_cm⁻¹": 2612, "quartiles_cm⁻¹": [2700, 2700, 2700]}, {"axis": "0.65 0.76 -0.01", "force_constant_eV/Å²": 6.74, "own_wavenumber_cm⁻¹": 1349, "quartiles_cm⁻¹": [1390, 1390, 1390]}, {"axis": "0.76 -0.64 -0.09", "force_constant_eV/Å²": 5.36, "own_wavenumber_cm⁻¹": 1203, "quartiles_cm⁻¹": [1240, 1240, 1240]}], "harmonic_zero_point_energy_saved_by_D_meV": 92}], "bonds_by_method_Å": {"H#1–N#2": {"r²SCAN": 1.06, "HSE06": 1.056, "PBEsol": 1.086, "RPBE": 1.069}, "H#1···N#4": {"r²SCAN": 1.678, "HSE06": 1.677, "PBEsol": 1.633, "RPBE": 1.667}}, "host_crystal": {"primitive_cell_Å": ["0.0000 0.0000 -2.9061", "3.8027 -6.5865 0.0000", "-7.6055 0.0000 0.0000"], "supercell_matrices": {"84 sites": [[2, 1, 0], [2, -1, -1], [-2, 0, -1]]}}, "run_times": ["r²SCAN relaxation, force constants and local modes, in VASP, in the small cell (85 atoms): 2,623 s on 16 vCPUs (Intel Xeon).", "HSE06 relaxation and displacements, in VASP, in the small cell (85 atoms): 1,686 s on 16 vCPUs (AMD EPYC).", "PBEsol relaxation and displacements, in VASP, in the small cell (85 atoms): 234 s on 16 vCPUs (AMD EPYC).", "RPBE relaxation and displacements, in VASP, in the small cell (85 atoms): 207 s on 16 vCPUs (AMD EPYC).", "r²SCAN single point at another spin, in VASP, in the small cell (85 atoms): 144 s on 16 vCPUs (AMD EPYC)."]}